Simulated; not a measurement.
{"formula": "Ra3Hf2O7", "space_group": "I4/mmm", "property": "band gap", "method": {"name": "HSE06, without phonons or spin–orbit coupling, but for the values that name the coupling", "program": "dft", "known_error": "In our tests on crystals other than halides to which it gave 4 to 6 eV, HSE06 missed 14 measured band gaps by 0.4 eV on average, nearly always too narrow, and 28 edges of absorption by as much, either way."}, "notes": ["HSE06's band edges were sought on its k-mesh, at points where the ground state's bands lie at or near their edges, and where its own levels pointed to a narrower gap. So a place that symmetry doesn't fix is usually taken from those bands, and is only rough.", "The change that spin–orbit coupling makes to the gap is from HSE06 made self-consistent with it.", "Coordinates of k are in the reciprocal axes of the conventional cell.", "The remaining notes are on the crystal's structure and ground state.", "Nearly all the compounds of Ra from which the hull is built are copies of like elements' compounds, so a missing competing phase is likelier than usual."], "values": {"band_gap_eV": 5.15, "gap_type": "indirect", "valence_top_at": "near k = (0.19, 0, 0)", "conduction_bottom_at": "Γ", "least_direct_gap_eV": 5.24, "least_direct_gap_at": "zone-boundary point k = (0, 0, 1)", "band_gap_with_spin_orbit_eV": 5.05, "gap_type_with_spin_orbit": "direct, or nearly so", "least_direct_gap_with_spin_orbit_eV": 5.05}, "structure": {"cell": {"a": 4.215, "c": 22.389}, "sites": [["Ra", "2a", 0, 0, 0], ["Ra", "4e", 0, 0, 0.1856], ["Hf", "4e", 0, 0, 0.4046], ["O", "2b", 0, 0, 0.5], ["O", "4e", 0, 0, 0.312], ["O", "8g", 0, 0.5, 0.095]], "relaxed_in": "r²SCAN", "starting_structure": "a guess, made by putting other elements into another crystal's structure, with its cell estimated from like compounds, by learned potentials and a fit to DFT's volumes"}, "ground_state": {"method": "r²SCAN", "program": "dft", "energy_above_hull_meV_per_atom": 0, "band_gap_eV": 4.14, "band_gap_with_spin_orbit_eV": 4.07, "magnetic_order": "none"}, "notes_on_the_results": {"notes": ["At their nearest, the two edges' k-points lie 0.28 Å⁻¹ apart."]}, "run_times": {"this_property": ["HSE06 single point with band energies, 2 runs (12 atoms, 25 k-points): 8 s (bands at 2 k-points) and 13 s (bands at 5 k-points) on 16 vCPUs (AMD EPYC).", "HSE06+SOC single point with band energies (12 atoms, 25 k-points, bands at 2 k-points): 8.9 min on 32 vCPUs (Intel Xeon).", "Together these used 4.9 vCPU-hours."]}}